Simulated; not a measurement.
{"material": "F-43m VFeSb(110) on P-1 HfZrO₄(101) [baddeleyite (-101)]", "family": "junctions of semiconductors and insulators", "design": {"substrate": "HfZrO4", "film": "VFeSb", "fit": 1}, "method": "One abrupt interface between two stoichiometric slabs in vacuum, at 0 K, with the film strained to the substrate. Indices are on the axes of each space group's standard setting. Each crystal was relaxed beforehand in r²SCAN+rVV10 in VASP. The learned potential PET-MAD ranked its faces and endings, and with D3 chose the arrangement, and but for magnetic metals and some other magnets set the film's thinning and inner displacements and each slab's far face, which DFT holds as they are. r²SCAN+rVV10 in our DFT code (PAW, 480 eV, dipole correction) relaxed up to 6 Å on each side of the interface, and the same atoms of each slab alone, for up to three pairs of endings. The values are those of the pair with the highest work of separation less the cost of its two cuts, which is the potential's less what the bare slabs gain in DFT. Band edges are those of the unstrained bulk crystals in HSE06, plus any spin–orbit shift from r²SCAN in VASP, lined up by the atoms' potentials in each slab's middle, and followed to the interface along any field there.", "check_against_measurements": {"summary": "The valence offsets were compared with published measurements on 103 pairs, whatever face was measured, and the conduction offsets on 40, many of them derived from measured gaps. They were 0.91 and 0.93 eV off (root mean square). Half of the valence offsets were within 0.38 eV, but 19 missed by over 1 eV, and the worst by 3.9 eV. Sorted afterwards, those with a face that is said to be made neutral by a partly filled plane, or with a warning of a field, did no better than predicting no change, and those with a gap of over 6 eV were about 1.2 eV off. The work and the dipole are unchecked. About a fifth of the library was added after this comparison: most of its magnets, ordered alloys and semimetals, every crystal of over 24 atoms, and those with Pr, Nd or a noble gas.", "properties": {"valence offset": {"bar": "missed, with a mean error in a change of 0.92 eV, against a bar of 0.35 and 1.76 for predicting no change", "least_change_taken_as_resolved": "0.95 eV"}, "conduction offset": {"bar": "missed, with a mean error in a change of 0.70 eV, against a bar of 0.35 and 1.42 for predicting no change", "least_change_taken_as_resolved": "0.95 eV"}}}, "known_limit": "Our DFT code often warns that a k-mesh, which is shifted off Γ, lacks the crystal's symmetry. For 107 bulk crystals with that warning, the HSE06 gaps were within 0.1 eV of VASP's. Its effect on the slabs is untested.", "warnings": ["Under this face, HfZrO₄'s ordered cell has planes with unlike shares of Hf and Zr, where a random alloy's are alike. So its bare levels and the values belong to this ordering and ending, and needn't be the alloy's.", "HfZrO₄ is a small ordered cell, which stands for a crystal whose mixed atoms are usually disordered. Its gap and band edges may differ from a random one's by a few tenths of an eV.", "Nothing tests how far the two crystals would react in time, or whether this interface could be grown. Other faces, endings or oxygen contents can give very different values."], "caution": "Some of these results are doubtful; see the notes after them.", "substrate": {"formula": "HfZrO4", "space_group": "P-1", "lattice_lengths_A": [5.118, 5.194, 5.295], "face": "(101)", "cells_in_the_ending": 1, "outer_planes_before_relaxing": "O, HfO at 0.7 Å, HfO at 1.1 Å, O₂ at 1.9 Å (the cut goes through a plane of O₂, and leaves it partly filled, with O)", "on_the_relaxed_bare_face": "each element's outermost atom lies at a depth of 0.0 Å for O, 1.0 Å for Hf and 2.6 Å for Zr", "hse06_gap_eV": 5.37, "r2scan_rvv10_gap_without_spin_orbit_coupling_eV": 4.29, "spin_orbit_coupling_included": true, "bare_ionisation_energy_eV": 7.62, "bare_electron_affinity_eV": 2.25}, "film": {"formula": "VFeSb", "space_group": "F-43m", "lattice_lengths_A": [5.738, 5.738, 5.738], "face": "(110)", "cells_in_the_ending": 1, "outer_planes_before_relaxing": "VFeSb, VFeSb at 2.0 Å", "on_the_relaxed_bare_face": "each element's outermost atom lies at a depth of 0.0 Å for Sb, 0.5 Å for Fe and 0.5 Å for V", "note": "The lattice lengths are the unstrained crystal's, and the bare levels the strained film's.", "hse06_gap_eV": 1.44, "r2scan_rvv10_gap_without_spin_orbit_coupling_eV": 0.6, "spin_orbit_coupling_included": true, "bare_ionisation_energy_eV": 5.02, "bare_electron_affinity_eV": 3.57}, "fit": "3 cells of VFeSb(110) on 2 of HfZrO₄(101), with [1-1-2] along [10-1], in 70.0 Å² and 219 atoms; the film is strained by +4.5% and −4.1% in the plane and −0.2% along its normal", "values": {"valence_offset_eV": 3.33, "conduction_offset_eV": -0.6, "work_of_separation_J_per_m2": 1.52, "shortest_distance_across_A": 1.83, "interface_dipole_eV": 0.73, "alignment": "straddling (type I), with the lower conduction edge in VFeSb and the higher valence edge in VFeSb"}, "standard_errors": {"work_of_separation_J_per_m2": 0.03, "valence_offset_eV": 0.04, "conduction_offset_eV": 0.04, "interface_dipole_eV": 0.03}, "definitions": {"valence_offset_eV": "The film's valence edge less the substrate's.", "conduction_offset_eV": "The film's conduction edge less the substrate's.", "work_of_separation_J_per_m2": "The energy to part the interface into two relaxed slabs, with the film still strained.", "shortest_distance_across_A": "The shortest distance between an atom of the substrate and one of the film.", "interface_dipole_eV": "How far joining raises the film's levels against the substrate's, from where a common vacuum level puts them.", "standard_errors": "Rough allowances for tied endings, a field in a slab, charge in r²SCAN's bands or a semimetal's gap on the k-mesh. They aren't statistical, and leave out the method's own error."}, "search": ["the learned potential PET-MAD, with D3's dispersion, relaxed 64 placings of 2 pairs of endings, and has a work of separation of 1.59 J/m² for this one", "HfZrO₄ ends, before relaxing and in one cell of its face, in O, HfO at 0.7 Å, HfO at 1.1 Å, O₂ at 1.9 Å (the cut goes through a plane of O₂, and leaves it partly filled, with O)", "VFeSb ends, before relaxing and in one cell of its face, in VFeSb, VFeSb at 2.0 Å", "HfZrO₄'s indices are on its ordered cell's axes, and its (101) is the (-101) face of its parent baddeleyite"], "other_endings": ["in the same DFT with HfZrO₄ ending in O, ZrO at 0.7 Å, ZrO at 1.1 Å, O₂ at 1.9 Å (the cut goes through a plane of O₂, and leaves it partly filled, with O), which ranks 0.05 J/m² behind: valence offset +3.24 eV, conduction offset −0.69 eV, dipole +0.79 eV and work of separation 1.46 J/m², with a bare ionisation energy of 7.47 eV for HfZrO₄ and V–O nearest across (its joined cell's furthest atom, of O, moved 2.09 Å; less sure, for a field in a slab, next to no gap in the joined cell, states deep in a bare slab's gap, a rearranged joined cell and the start of a reaction or of mixing)", "another pair of endings ties with the first, in this ranking or in the potential's alone, so its values could have come first"], "bonding": "shortest distance across 1.83 Å (V–O, the film's atom first); contacts within 1.17 times their covalent radii and 0.7 Å of both atoms' shortest: V–O 4.3 per nm² at 1.83–2.19 Å, Fe–O 2.9 per nm² at 1.94–2.22 Å, Sb–Hf 5.7 per nm² at 2.97–3.45 Å, Fe–Hf 1.4 per nm² at 3.50 Å", "structure": {"cell_A": [[0.001, 6.738, 0.0], [-10.387, 0.0, 0.0], [0.0, 0.0, 56.0]], "symbols": "O Zr O O Zr O O Hf O O Hf O O Zr O O Zr O O Hf O O Hf O O Zr O O Zr O O Hf O O Hf O O Zr O O Zr O O Hf O O Hf O O Zr O O Zr O O Hf O O Hf O O Zr O O Zr O O Hf O O Hf O O Zr O O Zr O O Hf O O Hf O O Zr O O Zr O O Hf O O Hf O O Zr O O Zr O O Hf O O Hf O O Zr O O Zr O O Hf O O Hf O V Fe Sb V Fe Sb V Fe Sb V Fe Sb V Fe Sb V Fe Sb V Fe Sb V Fe Sb V Fe Sb V Fe Sb V Fe Sb V Fe Sb V Fe Sb V Fe Sb V Fe Sb V Fe Sb V Fe Sb V Fe Sb V Fe Sb V Fe Sb V Fe Sb V Fe Sb V Fe Sb V Fe Sb V Fe Sb V Fe Sb V Fe Sb V Fe Sb V Fe Sb V Fe Sb V Fe Sb V Fe Sb V Fe Sb", "substrate_atoms": 120, "positions_from_the_learned_potential_A": [[-0.35, 0.86, 7.05], [-0.12, 5.8, 8.0], [-1.18, 3.84, 7.97], [-3.9, 4.19, 8.19], [-5.04, 2.32, 8.37], [-4.18, 0.34, 9.04], [-1.63, 6.02, 9.23], [-2.38, 4.04, 9.67], [-1.28, 2.04, 9.88], [-3.78, 2.52, 10.21], [-2.75, 0.57, 10.42], [-3.41, 5.34, 10.95], [-0.83, 4.21, 11.14], [-0.17, 2.32, 11.81], [-1.21, 0.32, 11.96], [-3.87, 0.79, 12.2], [-4.93, 5.52, 12.31], [-4.28, 3.59, 12.98], [-1.69, 2.49, 13.17], [-2.34, 0.53, 13.78], [-1.3, 5.29, 13.93], [-3.8, 5.77, 14.19], [-2.76, 3.79, 14.33], [-3.41, 1.84, 14.95], [-0.83, 0.73, 15.14], [-0.18, 5.52, 15.78], [-1.23, 3.54, 15.92], [-3.88, 4.02, 16.17], [-4.94, 2.03, 16.3], [-4.29, 0.09, 16.95], [-1.7, 5.72, 17.14], [-2.35, 3.77, 17.75], [-1.32, 1.78, 17.9], [-3.81, 2.27, 18.16], [-2.78, 0.28, 18.3], [-3.43, 5.07, 18.91], [-0.84, 3.96, 19.11], [-0.19, 2.02, 19.75], [-1.25, 0.03, 19.89], [-3.9, 0.51, 20.13], [-4.95, 5.27, 20.27], [-4.3, 3.32, 20.92], [-1.72, 2.21, 21.11], [-2.37, 0.28, 21.73], [-1.3, 5.07, 21.95], [-3.82, 5.51, 22.08], [-2.79, 3.54, 22.22], [-3.47, 1.61, 22.81], [-1.05, 0.43, 23.45], [-0.18, 5.23, 23.77], [-1.18, 3.25, 23.88], [-3.83, 3.82, 24.08], [-4.98, 1.75, 24.18], [-4.16, 6.52, 24.69], [-1.57, 5.31, 25.37], [-2.41, 3.44, 25.59], [-1.25, 1.84, 26.17], [-3.8, 2.01, 25.81], [-2.64, 0.25, 25.93], [-3.84, 6.69, 27.44], [-5.54, 0.86, 7.05], [-5.31, 5.8, 8.0], [-6.37, 3.84, 7.97], [-9.09, 4.19, 8.19], [-10.24, 2.32, 8.37], [-9.37, 0.34, 9.04], [-6.83, 6.02, 9.23], [-7.58, 4.04, 9.67], [-6.47, 2.04, 9.88], [-8.98, 2.52, 10.21], [-7.94, 0.57, 10.42], [-8.6, 5.34, 10.95], [-6.02, 4.21, 11.14], [-5.36, 2.32, 11.81], [-6.4, 0.32, 11.96], [-9.06, 0.79, 12.2], [-10.12, 5.52, 12.31], [-9.47, 3.59, 12.98], [-6.88, 2.49, 13.17], [-7.53, 0.53, 13.78], [-6.5, 5.29, 13.93], [-8.99, 5.77, 14.19], [-7.96, 3.79, 14.33], [-8.61, 1.84, 14.95], [-6.02, 0.73, 15.14], [-5.37, 5.52, 15.78], [-6.43, 3.54, 15.92], [-9.08, 4.02, 16.17], [-10.13, 2.03, 16.3], [-9.48, 0.09, 16.95], [-6.9, 5.72, 17.14], [-7.55, 3.77, 17.75], [-6.51, 1.78, 17.9], [-9.0, 2.27, 18.16], [-7.97, 0.28, 18.3], [-8.62, 5.07, 18.91], [-6.03, 3.96, 19.11], [-5.39, 2.02, 19.75], [-6.44, 0.03, 19.89], [-9.09, 0.51, 20.13], [-10.14, 5.27, 20.27], [-9.5, 3.32, 20.92], [-6.91, 2.21, 21.11], [-7.58, 0.25, 21.69], [-6.56, 5.01, 21.84], [-9.06, 5.5, 22.19], [-7.99, 3.5, 22.25], [-8.7, 1.57, 22.9], [-6.09, 0.41, 23.06], [-5.39, 5.26, 23.68], [-6.41, 3.31, 23.8], [-9.02, 3.74, 24.23], [-10.08, 1.75, 24.41], [-9.39, 6.53, 24.94], [-6.71, 5.37, 25.27], [-7.51, 3.38, 25.64], [-6.6, 1.49, 25.57], [-8.99, 1.98, 26.24], [-7.89, 0.02, 26.25], [-8.34, 4.73, 27.01], [-8.29, 3.96, 48.52], [-9.12, 1.77, 48.54], [-10.02, 6.15, 48.95], [-8.33, 0.71, 46.82], [-9.12, 5.16, 46.74], [-6.64, 5.17, 46.63], [-8.34, 4.05, 44.65], [-9.12, 1.84, 44.64], [-10.08, 6.29, 44.73], [-8.35, 0.71, 42.67], [-9.15, 5.22, 42.67], [-6.64, 5.18, 42.67], [-8.35, 4.07, 40.65], [-9.15, 1.85, 40.65], [-10.1, 6.3, 40.65], [-8.35, 0.71, 38.62], [-9.15, 5.22, 38.62], [-6.64, 5.18, 38.62], [-8.35, 4.07, 36.6], [-9.15, 1.85, 36.6], [-10.1, 6.3, 36.6], [-8.35, 0.71, 34.58], [-9.15, 5.22, 34.57], [-6.64, 5.18, 34.57], [-8.4, 4.05, 32.57], [-9.17, 1.87, 32.52], [-10.08, 6.3, 32.53], [-8.34, 0.73, 30.47], [-9.19, 5.22, 30.47], [-6.71, 5.18, 30.68], [-8.14, 3.95, 28.63], [-9.03, 1.86, 28.34], [-10.2, 6.33, 28.48], [-4.82, 6.21, 48.52], [-5.65, 4.02, 48.54], [-6.56, 1.66, 48.95], [-4.87, 2.96, 46.82], [-5.66, 0.67, 46.74], [-3.18, 0.68, 46.63], [-4.88, 6.29, 44.65], [-5.66, 4.09, 44.64], [-6.62, 1.79, 44.73], [-4.89, 2.95, 42.67], [-5.68, 0.73, 42.67], [-3.18, 0.69, 42.67], [-4.89, 6.32, 40.65], [-5.68, 4.1, 40.65], [-6.64, 1.81, 40.65], [-4.89, 2.95, 38.62], [-5.68, 0.73, 38.62], [-3.18, 0.69, 38.62], [-4.89, 6.32, 36.6], [-5.68, 4.1, 36.6], [-6.64, 1.81, 36.6], [-4.89, 2.95, 34.58], [-5.68, 0.73, 34.57], [-3.18, 0.69, 34.57], [-4.89, 6.32, 32.6], [-5.67, 4.08, 32.62], [-6.66, 1.82, 32.58], [-4.88, 2.97, 30.55], [-5.69, 0.68, 30.64], [-3.18, 0.73, 30.62], [-4.9, 6.16, 28.82], [-5.7, 4.03, 28.77], [-6.47, 1.66, 28.47], [-1.36, 1.72, 48.52], [-2.19, 6.27, 48.54], [-3.1, 3.9, 48.95], [-1.41, 5.21, 46.82], [-2.19, 2.91, 46.74], [-10.11, 2.92, 46.63], [-1.42, 1.8, 44.65], [-2.2, 6.33, 44.64], [-3.15, 4.04, 44.73], [-1.43, 5.2, 42.67], [-2.22, 2.98, 42.67], [-10.1, 2.93, 42.67], [-1.43, 1.83, 40.65], [-2.22, 6.34, 40.65], [-3.18, 4.06, 40.65], [-1.43, 5.2, 38.62], [-2.22, 2.98, 38.62], [-10.1, 2.93, 38.62], [-1.43, 1.83, 36.6], [-2.22, 6.34, 36.6], [-3.18, 4.06, 36.6], [-1.43, 5.2, 34.58], [-2.22, 2.98, 34.57], [-10.1, 2.93, 34.57], [-1.4, 1.84, 32.54], [-2.19, 6.34, 32.58], [-3.16, 4.06, 32.54], [-1.42, 5.2, 30.51], [-2.18, 2.98, 30.52], [-10.1, 2.9, 30.42], [-1.38, 1.77, 28.4], [-2.3, 6.52, 28.55], [-3.12, 3.98, 28.43]], "relaxed_positions_A": [[-0.35, 0.86, 7.05], [-0.12, 5.8, 8.0], [-1.18, 3.84, 7.97], [-3.9, 4.19, 8.19], [-5.04, 2.32, 8.37], [-4.18, 0.34, 9.04], [-1.63, 6.02, 9.23], [-2.38, 4.04, 9.67], [-1.28, 2.04, 9.88], [-3.78, 2.52, 10.21], [-2.75, 0.57, 10.42], [-3.41, 5.34, 10.95], [-0.83, 4.21, 11.14], [-0.17, 2.32, 11.81], [-1.21, 0.32, 11.96], [-3.87, 0.79, 12.2], [-4.93, 5.52, 12.31], [-4.28, 3.59, 12.98], [-1.69, 2.49, 13.17], [-2.34, 0.53, 13.78], [-1.3, 5.29, 13.93], [-3.8, 5.77, 14.19], [-2.76, 3.79, 14.33], [-3.41, 1.84, 14.95], [-0.83, 0.73, 15.14], [-0.18, 5.52, 15.78], [-1.23, 3.54, 15.92], [-3.88, 4.02, 16.17], [-4.94, 2.03, 16.3], [-4.29, 0.09, 16.95], [-1.7, 5.72, 17.14], [-2.35, 3.77, 17.75], [-1.32, 1.78, 17.9], [-3.81, 2.27, 18.16], [-2.78, 0.28, 18.3], [-3.43, 5.07, 18.91], [-0.84, 3.96, 19.11], [-0.19, 2.02, 19.75], [-1.25, 0.03, 19.89], [-3.9, 0.51, 20.13], [-4.95, 5.27, 20.27], [-4.3, 3.32, 20.92], [-1.72, 2.21, 21.11], [-2.37, 0.28, 21.76], [-1.29, 5.06, 21.93], [-3.81, 5.5, 22.07], [-2.79, 3.54, 22.24], [-3.48, 1.61, 22.8], [-1.06, 0.44, 23.42], [-0.18, 5.24, 23.78], [-1.21, 3.24, 23.88], [-3.85, 3.81, 24.06], [-5.01, 1.75, 24.19], [-4.18, 6.51, 24.7], [-1.59, 5.31, 25.34], [-2.43, 3.44, 25.62], [-1.24, 1.85, 26.16], [-3.78, 2.0, 25.78], [-2.63, 0.25, 25.92], [-3.76, 6.74, 27.45], [-5.54, 0.86, 7.05], [-5.31, 5.8, 8.0], [-6.37, 3.84, 7.97], [-9.09, 4.19, 8.19], [-10.24, 2.32, 8.37], [-9.37, 0.34, 9.04], [-6.83, 6.02, 9.23], [-7.58, 4.04, 9.67], [-6.47, 2.04, 9.88], [-8.98, 2.52, 10.21], [-7.94, 0.57, 10.42], [-8.6, 5.34, 10.95], [-6.02, 4.21, 11.14], [-5.36, 2.32, 11.81], [-6.4, 0.32, 11.96], [-9.06, 0.79, 12.2], [-10.12, 5.52, 12.31], [-9.47, 3.59, 12.98], [-6.88, 2.49, 13.17], [-7.53, 0.53, 13.78], [-6.5, 5.29, 13.93], [-8.99, 5.77, 14.19], [-7.96, 3.79, 14.33], [-8.61, 1.84, 14.95], [-6.02, 0.73, 15.14], [-5.37, 5.52, 15.78], [-6.43, 3.54, 15.92], [-9.08, 4.02, 16.17], [-10.13, 2.03, 16.3], [-9.48, 0.09, 16.95], [-6.9, 5.72, 17.14], [-7.55, 3.77, 17.75], [-6.51, 1.78, 17.9], [-9.0, 2.27, 18.16], [-7.97, 0.28, 18.3], [-8.62, 5.07, 18.91], [-6.03, 3.96, 19.11], [-5.39, 2.02, 19.75], [-6.44, 0.03, 19.89], [-9.09, 0.51, 20.13], [-10.14, 5.27, 20.27], [-9.5, 3.32, 20.92], [-6.91, 2.21, 21.11], [-7.58, 0.26, 21.72], [-6.56, 5.0, 21.83], [-9.05, 5.51, 22.17], [-7.99, 3.5, 22.28], [-8.7, 1.56, 22.89], [-6.07, 0.41, 23.03], [-5.4, 5.26, 23.7], [-6.42, 3.31, 23.81], [-9.05, 3.74, 24.2], [-10.08, 1.77, 24.41], [-9.42, 6.54, 24.92], [-6.78, 5.38, 25.21], [-7.5, 3.4, 25.7], [-6.6, 1.48, 25.56], [-8.98, 1.98, 26.18], [-7.9, 0.03, 26.24], [-8.5, 4.72, 26.97], [-8.21, 3.89, 48.54], [-9.04, 1.7, 48.56], [-9.94, 6.07, 48.97], [-8.26, 0.64, 46.84], [-9.04, 5.08, 46.76], [-6.56, 5.09, 46.65], [-8.26, 3.97, 44.67], [-9.04, 1.76, 44.66], [-10.0, 6.21, 44.75], [-8.27, 0.63, 42.69], [-9.07, 5.15, 42.69], [-6.56, 5.1, 42.69], [-8.27, 4.0, 40.67], [-9.07, 1.78, 40.67], [-10.02, 6.23, 40.67], [-8.27, 0.63, 38.64], [-9.07, 5.15, 38.64], [-6.56, 5.1, 38.64], [-8.27, 4.0, 36.62], [-9.07, 1.78, 36.62], [-10.02, 6.23, 36.62], [-8.27, 0.63, 34.6], [-9.07, 5.15, 34.59], [-6.56, 5.1, 34.59], [-8.31, 3.98, 32.58], [-9.09, 1.81, 32.52], [-10.01, 6.24, 32.55], [-8.24, 0.69, 30.5], [-9.1, 5.17, 30.48], [-6.61, 5.12, 30.67], [-8.08, 3.98, 28.59], [-8.98, 1.76, 28.39], [-10.13, 6.32, 28.58], [-4.74, 6.13, 48.54], [-5.57, 3.94, 48.56], [-6.48, 1.58, 48.97], [-4.79, 2.88, 46.84], [-5.58, 0.59, 46.76], [-3.1, 0.6, 46.65], [-4.8, 6.22, 44.67], [-5.58, 4.01, 44.66], [-6.54, 1.72, 44.75], [-4.81, 2.88, 42.69], [-5.6, 0.65, 42.69], [-3.1, 0.61, 42.69], [-4.81, 6.24, 40.67], [-5.6, 4.02, 40.67], [-6.56, 1.74, 40.67], [-4.81, 2.88, 38.64], [-5.6, 0.65, 38.64], [-3.1, 0.61, 38.64], [-4.81, 6.24, 36.62], [-5.6, 4.02, 36.62], [-6.56, 1.74, 36.62], [-4.81, 2.88, 34.6], [-5.6, 0.65, 34.59], [-3.1, 0.61, 34.59], [-4.81, 6.24, 32.61], [-5.6, 4.01, 32.61], [-6.58, 1.75, 32.6], [-4.84, 2.88, 30.52], [-5.63, 0.63, 30.62], [-3.1, 0.66, 30.63], [-4.89, 6.14, 28.76], [-5.74, 4.04, 28.65], [-6.43, 1.62, 28.47], [-1.28, 1.64, 48.54], [-2.11, 6.19, 48.56], [-3.02, 3.83, 48.97], [-1.33, 5.13, 46.84], [-2.11, 2.84, 46.76], [-10.03, 2.85, 46.65], [-1.34, 1.73, 44.67], [-2.12, 6.26, 44.66], [-3.07, 3.96, 44.75], [-1.35, 5.12, 42.69], [-2.14, 2.9, 42.69], [-10.02, 2.86, 42.69], [-1.35, 1.75, 40.67], [-2.14, 6.27, 40.67], [-3.1, 3.98, 40.67], [-1.35, 5.12, 38.64], [-2.14, 2.9, 38.64], [-10.02, 2.86, 38.64], [-1.35, 1.75, 36.62], [-2.14, 6.27, 36.62], [-3.1, 3.98, 36.62], [-1.35, 5.12, 34.6], [-2.14, 2.9, 34.59], [-10.02, 2.86, 34.59], [-1.32, 1.77, 32.55], [-2.13, 6.25, 32.58], [-3.1, 3.97, 32.56], [-1.35, 5.11, 30.53], [-2.12, 2.92, 30.51], [-10.02, 2.86, 30.42], [-1.36, 1.77, 28.35], [-2.19, 6.45, 28.55], [-3.11, 3.94, 28.46]], "largest_force_eV_per_A": 0.035}, "notes_on_the_results": {"warnings": ["HfZrO₄'s bare levels, and so the dipole, are those of its partly filled plane, and may be far from a real surface's. So may the line-up, where the crystals hardly bond.", "The slab of VFeSb carries a field, by which its levels are put 0.13 eV lower at the interface than in its middle. The values are less sure for that.", "Alone, the slab of VFeSb has states deep in its gap, as a face that isn't fully reconstructed does. Its bare levels, the dipole and the work may therefore be far from a real surface's, and so may the line-up where the crystals hardly bond.", "The joined cell has next to no gap in r²SCAN, so the offsets depend on how the states there are filled.", "The joined cell has rearranged, moving an atom of O in HfZrO₄ by 2.1 Å, and another search could end elsewhere.", "The crystals have begun to react or mix, and the values include that. These atoms have lost at least half of their shortest bonds to their own crystal, and are bonded to the other: 1 O of HfZrO₄ (from Hf to V)."]}, "run_times": ["structure search with the learned potential PET-MAD and D3 (219 atoms): 567 s on 16 vCPUs (Intel Xeon).", "r²SCAN+rVV10 potentials and edges of a bulk crystal in our DFT code, 2 runs (3 to 12 atoms): 6 to 7 s each on 16 vCPUs (AMD EPYC, Intel Xeon).", "HSE06 band edges of a bulk crystal in our DFT code, 2 runs (3 to 12 atoms): 9 to 13 s each on 16 vCPUs (AMD EPYC).", "r²SCAN+rVV10 relaxation of a slab in our DFT code, 5 runs (99 to 219 atoms): 175 to 2,068 s each on 16 vCPUs (AMD EPYC).", "r²SCAN+rVV10 single point of a slab in our DFT code, 5 runs (99 to 219 atoms): 70 to 684 s each on 16 vCPUs (AMD EPYC, Intel Xeon)."]}